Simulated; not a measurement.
{"series": "Adsorption of the secondary amines on Si₀.₅Ge₀.₅(100)-(2×1), with one H on each dimer atom", "what_changes": "the alkyl groups", "about": "These values are gathered from the members' own records, and the series may have further members that aren't given here. A pair of members is compared in the methods that have both. The methods disagree on it if two put it in opposite orders, each by more than any stated margin, and it's otherwise too close to tell if one is within that margin. Signs are counted likewise. A percentage is null where the mean size is within the margin. Agreement between methods doesn't show that they're right.", "quantities": [{"quantity": "adsorption energy, in eV", "methods_and_checks": ["Plane-wave PAW DFT, with one adsorbate in a periodic slab's cell. A learned potential proposed the poses, r²SCAN+rVV10 relaxed the best, and the other functionals took its lowest structure, which they relaxed again on metals and left as it was elsewhere, so another form may be lower in them. Each value is for the lowest structure found in which the adsorbate stays whole, counted from the clean slab and the free adsorbate, and is negative for binding. A member that reacted in every start, or in effect in its lowest structure, is missing. Reactions weren't searched for and no barrier was calculated, so a member with no remark on a lower product may be only metastable too. Members can also differ in their cell, as each one's coverage shows, and unlike surfaces in their slab's thickness and in how fully they're ended."], "members": [{"member": "HNMe2", "note": "0.8 per nm²; no bond to the surface; its class is unchecked against measurements", "r²SCAN+rVV10": -0.33, "rev-vdW-DF2": -0.31, "RPBE-D3": -0.31, "HSE06-D3": -0.36, "ωB97M-V": -0.38}, {"member": "HNEtMe", "note": "0.8 per nm²; no bond to the surface; its class is unchecked against measurements", "r²SCAN+rVV10": -0.35, "rev-vdW-DF2": -0.34, "RPBE-D3": -0.33, "HSE06-D3": -0.41, "ωB97M-V": -0.42}, {"member": "HNEt2", "note": "0.8 per nm²; no bond to the surface; its class is unchecked against measurements", "r²SCAN+rVV10": -0.38, "rev-vdW-DF2": -0.37, "RPBE-D3": -0.36, "HSE06-D3": -0.45, "ωB97M-V": -0.46}], "agreement": {"margin": 0.05, "all methods": {"on_each_member's_sign": {"agree": 3, "disagree": 0}, "on_each_pair's_order": {"agree": 0, "disagree": 0, "too_close_to_tell": 3}}, "rev-vdW-DF2 against r²SCAN+rVV10": {"on_each_member's_sign": {"agree": 3, "disagree": 0}, "on_each_pair's_order": {"agree": 0, "disagree": 0, "too_close_to_tell": 3}, "mean_difference": 0.0133, "mean_absolute_difference_as_percent_of_the_mean_size": 3.8, "mean_absolute_difference_in_changes_between_members_as_percent_of_their_mean_size": null}, "RPBE-D3 against r²SCAN+rVV10": {"on_each_member's_sign": {"agree": 3, "disagree": 0}, "on_each_pair's_order": {"agree": 0, "disagree": 0, "too_close_to_tell": 3}, "mean_difference": 0.02, "mean_absolute_difference_as_percent_of_the_mean_size": 5.7, "mean_absolute_difference_in_changes_between_members_as_percent_of_their_mean_size": null}, "HSE06-D3 against r²SCAN+rVV10": {"on_each_member's_sign": {"agree": 3, "disagree": 0}, "on_each_pair's_order": {"agree": 0, "disagree": 0, "too_close_to_tell": 3}, "mean_difference": -0.0533, "mean_absolute_difference_as_percent_of_the_mean_size": 15.1, "mean_absolute_difference_in_changes_between_members_as_percent_of_their_mean_size": null}, "ωB97M-V against r²SCAN+rVV10": {"on_each_member's_sign": {"agree": 3, "disagree": 0}, "on_each_pair's_order": {"agree": 0, "disagree": 0, "too_close_to_tell": 3}, "mean_difference": -0.0667, "mean_absolute_difference_as_percent_of_the_mean_size": 18.9, "mean_absolute_difference_in_changes_between_members_as_percent_of_their_mean_size": null}}}]}